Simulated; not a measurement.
{"series": "B at the grain boundaries of Ni (fcc)", "what_changes": "the boundary", "about": "These values are gathered from the members' own records, and the series may have further members that aren't given here. A pair of members is compared in the methods that have both. The methods disagree on it if two put it in opposite orders, each by more than any stated margin, and it's otherwise too close to tell if one is within that margin. Signs are counted likewise. A percentage is null where the mean size is within the margin. Agreement between methods doesn't show that they're right.", "quantities": [{"quantity": "segregation energy, in eV: the guest's lowest form at the boundary less its lowest in the bulk, so negative where it's bound", "methods_and_checks": ["In our tests on 14 cases in metals, twice the area moved the lowest segregation energy by 0.04 eV on average (6% of the mean size, and at most 0.20 eV), and the change in the work of separation by 0.05 eV on average (5% of the mean size, and at most 0.39 eV). Harder searches on other potentials found a form over 0.05 eV lower, in the bulk or at the boundary, in none of 40 random cases, and on the faces in 1 of 40. This sort missed its lab check, of segregation energies in metals. Differences between guests' enthalpies in one metal were off by 0.43 eV, or 139% of their measured size. The median of three of our higher-energy boundaries stood for a polycrystal. Ours is the lowest site's energy at 0 K, while a measurement is made hot, and averages over many sites."], "members": [{"member": "Σ9 (221)[1-10] symmetric tilt boundary"}, {"member": "Σ5 (310)[001] symmetric tilt boundary"}, {"member": "Σ5 (210)[001] symmetric tilt boundary"}]}, {"quantity": "change in the ideal work of separation, in eV for each guest, when the boundary is parted into two free faces, with the guest in its lowest form on or just under either face", "methods_and_checks": ["In our tests on 14 cases in metals, twice the area moved the lowest segregation energy by 0.04 eV on average (6% of the mean size, and at most 0.20 eV), and the change in the work of separation by 0.05 eV on average (5% of the mean size, and at most 0.39 eV). Harder searches on other potentials found a form over 0.05 eV lower, in the bulk or at the boundary, in none of 40 random cases, and on the faces in 1 of 40. This sort passed its lab check, of the sign of a guest's effect on cohesion in metals. Most of those measurements are loose, and the size of the change is unchecked."], "members": [{"member": "Σ9 (221)[1-10] symmetric tilt boundary"}, {"member": "Σ5 (310)[001] symmetric tilt boundary"}, {"member": "Σ5 (210)[001] symmetric tilt boundary"}]}]}